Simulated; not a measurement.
{"subject": "Segregation of H to the Σ5 (001) twist boundary of Mo (bcc)", "series": ["Guests at the Σ5 (001) twist boundary of Mo (bcc), in which the guest changes", "H at the grain boundaries of Mo (bcc), in which the boundary changes", "H at the Σ5 (001) twist boundary of bcc metals, in which the host changes"], "method": "Plane-wave PAW r²SCAN, at a cutoff of 510 eV, with no spin–orbit coupling, zero-point energy or entropy. The periodic cell has 164 sites and one guest for every 0.99 nm² of the boundary, 10.0 Å from its images. Its size is fixed, and its second boundary, whose atoms are held, is 13.1 Å away. The learned potential PET-MAD proposed forms at the boundary from 76 starts. r²SCAN relaxed 8 of those forms, mostly the likeliest to be lowest. The perfect crystal, in a cell of 128 sites, was searched likewise. The starts had the guest both on sites and in holes, and an atom that it replaces goes to the perfect crystal. The boundary has more symmetry than the whole cell, so some of the forms that were relaxed may be near copies. Only the lowest of any that match is listed. A guest beside a vacancy wasn't tried, and a large one may lie lower there. Relaxations ran to 0.015 eV/Å, looser than the program's default, on 4 k-points with a Gaussian smearing of 0.25 eV. Each energy is a single point on 22 k-points, at a smearing of 0.15 eV, with a search for lower electronic states, extrapolated to no smearing. In those the program solves a few k-points and interpolates to the rest, which isn't its default, and the search's trials take a coarser mesh. The other cells' meshes are about as dense. The other methods are such single points on r²SCAN's lowest structures, scaled to their own volume of Mo: PBEsol (480 eV, lengths × 0.9932) and RPBE (480 eV, lengths × 1.008). Neighbours are an element's atoms up to 1.25 times as far as its nearest. A segregation energy is a form's energy less that of the guest's lowest form in the perfect crystal, so a negative one means that the boundary binds it. Whether the guest would dissolve or precipitate isn't tested.", "known_errors": "In our tests on 14 cases in metals, twice the area moved the lowest segregation energy by 0.04 eV on average (6% of the mean size, and at most 0.20 eV), and the change in the work of separation by 0.05 eV on average (5% of the mean size, and at most 0.39 eV). Harder searches on other potentials found a form over 0.05 eV lower, in the bulk or at the boundary, in none of 40 random cases, and on the faces in 1 of 40.", "lab_check": "This sort missed its lab check, of segregation energies in metals. Differences between guests' enthalpies in one metal were off by 0.43 eV, or 139% of their measured size. The median of three of our higher-energy boundaries stood for a polycrystal. Ours is the lowest site's energy at 0 K, while a measurement is made hot, and averages over many sites.", "clean_boundary": {"method": "r²SCAN", "crystal": "bcc", "sigma": 5, "disorientation_deg": 36.87, "energy_J_m2": 2.285, "excess_volume_A": 0.18, "work_of_separation_J_m2": 4.71, "roomiest_hole_radius_A": 2.09, "roomiest_hole_radius_in_the_bulk_A": 1.76, "repeat_in_coincidence_cells": 1, "found_by": "A search of 1,030 trials on interatomic potentials, ranked by the learned PET-MAD, varied the grains' slide, the boundary's number of atoms and its repeat, at the crystal's composition. r²SCAN relaxed the lowest candidates, and this is the lowest of those that ended soundly, or the simplest that ties with it. Another form lies within 3% of its energy."}, "in_the_perfect_crystal": [{"form": "interstitial", "r²SCAN": {"nearest_site_of_the_clean_cell_A": 1.76, "guest_to_neighbours_A": {"Mo": [1.83, 1.83, 1.83, 1.83]}, "guest_Voronoi_volume_A3": 8.8, "largest_move_of_the_host_A": 0.07, "guest_Bader_charge_e": -0.56}}], "at_the_boundary": [{"form": "interstitial, 0.2 Å from the plane", "r²SCAN": {"nearest_site_of_the_clean_cell_A": 1.84, "guest_to_neighbours_A": {"Mo": [2.06, 2.07, 2.11, 2.14, 2.15, 2.41, 2.57]}, "guest_Voronoi_volume_A3": 9.8, "largest_move_of_the_host_A": 0.24, "guest_Bader_charge_e": -0.46, "segregation_energy_eV": -0.91}}, {"form": "interstitial, 0.2 Å from the plane", "r²SCAN": {"nearest_site_of_the_clean_cell_A": 1.83, "guest_to_neighbours_A": {"Mo": [2.05, 2.07, 2.11, 2.14, 2.14, 2.43]}, "guest_Voronoi_volume_A3": 9.8, "largest_move_of_the_host_A": 0.24, "guest_Bader_charge_e": -0.46, "segregation_energy_eV": -0.91}}, {"form": "interstitial, 1.3 Å from the plane", "r²SCAN": {"nearest_site_of_the_clean_cell_A": 1.99, "guest_to_neighbours_A": {"Mo": [2.03, 2.06, 2.08, 2.13, 2.16, 2.45]}, "guest_Voronoi_volume_A3": 9.9, "largest_move_of_the_host_A": 0.05, "guest_Bader_charge_e": -0.46, "segregation_energy_eV": -0.82}}, {"form": "interstitial, 2.0 Å from the plane", "r²SCAN": {"nearest_site_of_the_clean_cell_A": 1.79, "guest_to_neighbours_A": {"Mo": [2.02, 2.03, 2.04, 2.04, 2.09, 2.09]}, "guest_Voronoi_volume_A3": 8.8, "largest_move_of_the_host_A": 0.24, "guest_Bader_charge_e": -0.48, "segregation_energy_eV": -0.78}}, {"form": "interstitial, 0.8 Å from the plane", "r²SCAN": {"nearest_site_of_the_clean_cell_A": 1.76, "guest_to_neighbours_A": {"Mo": [1.9, 1.91, 1.91, 1.96]}, "guest_Voronoi_volume_A3": 10.7, "largest_move_of_the_host_A": 0.27, "guest_Bader_charge_e": -0.52, "segregation_energy_eV": -0.74}}], "lowest_form": {"segregation_energy_eV": {"r²SCAN": -0.91, "PBEsol": -0.97, "RPBE": -0.87}, "agreement": "The methods agree on the sign. In r²SCAN, PBEsol and RPBE the boundary binds the guest. They span 0.10 eV, or 10% of the largest."}, "cohesion": {"method": "The cell is parted at the weakest cut that was found for the clean boundary (others may be as weak) by 13 Å of vacuum, with a dipole correction, and relaxed. The change in the work of separation is the guest's energy on the faces less that in its lowest form at the boundary (Rice and Wang's measure), so a positive one strengthens it and a negative one embrittles it. This is ideal brittle parting, with no plasticity, and it matters only as far as the guest gathers there. r²SCAN relaxed 11 of the potential's forms on the faces. Places that would also send a loosely bound Mo atom of the face to the perfect crystal aren't counted.", "lab_check": "This sort passed its lab check, of the sign of a guest's effect on cohesion in metals. Most of those measurements are loose, and the size of the change is unchecked.", "doubts": ["Some of these results are doubtful; see the notes after them."], "with_the_guest_in_its_lowest_form_on_or_just_under_either_face": {"form": "added, 1.5 Å beyond the outermost plane of a face", "r²SCAN": {"guest_to_neighbours_A": {"Mo": [1.92, 1.92]}, "largest_move_of_the_host_A": 0.49, "guest_Bader_charge_e": -0.49, "change_in_work_function_eV": 0.1, "segregation_energy_eV": -1.42}, "change_in_work_of_separation_eV_per_guest": {"r²SCAN": -0.51, "PBEsol": -0.34, "RPBE": -0.49}, "at_this_coverage": {"r²SCAN": {"J_m2": -0.08, "percent_of_the_clean_work": -1.7}}, "agreement": "The methods agree on the sign. In r²SCAN, PBEsol and RPBE it lowers the work of separation of the boundary. They span 0.17 eV, or 33% of the largest."}, "with_the_guest_left_where_that_cut_finds_it": {"form": "added, 1.5 Å beyond the outermost plane of a face", "r²SCAN": {"guest_to_neighbours_A": {"Mo": [1.92, 1.92]}, "largest_move_of_the_host_A": 0.46, "guest_Bader_charge_e": -0.49, "change_in_work_function_eV": 0.1, "segregation_energy_eV": -1.42}, "change_in_work_of_separation_eV_per_guest": {"r²SCAN": -0.5, "PBEsol": -0.33, "RPBE": -0.48}, "at_this_coverage": {"r²SCAN": {"J_m2": -0.08, "percent_of_the_clean_work": -1.7}}, "agreement": "The methods agree on the sign. In r²SCAN, PBEsol and RPBE it lowers the work of this parting, which isn't the easiest. They span 0.17 eV, or 34% of the largest."}, "notes_on_the_results": {"doubts": ["The host's moves on the faces count from a stored cell, which moves by up to 0.5 Å with no guest."]}}, "structure": {"about": "The lowest form at the boundary, relaxed in r²SCAN, in Å, from the guest outwards. The boundary is normal to z.", "cell": [[9.964, 0.0, 0.0], [0.0, 9.964, 0.0], [-1.984, 1.984, 26.197]], "atoms": "H 0.00 0.00 0.00; Mo 1.85 -0.83 0.33; Mo -1.63 1.23 0.33; Mo -1.09 -1.72 0.58; Mo -0.28 -1.21 -1.75; Mo 0.11 0.20 2.13; Mo 0.49 1.61 -1.73; Mo 1.31 2.13 0.58; Mo -3.18 -0.46 -1.52; Mo -1.41 0.70 -3.23; Mo 0.66 -3.54 -0.22; Mo 1.63 -0.30 -3.23; Mo 1.17 -2.71 2.13; Mo -3.01 -0.67 1.94; Mo 3.39 0.87 -1.51; Mo -0.95 3.10 2.13; Mo 2.60 -2.30 -1.76; Mo 3.22 1.07 1.93; Mo -0.45 3.95 -0.21; Mo -2.38 2.70 -1.76; Mo -0.92 -1.79 3.60; Mo -1.88 1.18 3.63; Mo 2.10 -0.78 3.62; Mo 1.14 2.20 3.61; Mo -4.35 1.44 -0.22; Mo -2.38 -2.29 -3.23; Mo -1.57 -4.11 -1.51; Mo -3.63 -2.85 0.59; Mo 0.60 -3.33 -3.20; Mo 4.56 -1.04 -0.22; Mo -1.74 -3.92 1.93; Mo -0.38 3.73 -3.20; Mo 2.60 2.70 -3.22; Mo -3.83 2.29 2.13; Mo 4.05 -1.89 2.13; Mo -0.39 -1.29 -4.79; Mo 3.85 3.26 0.58; Mo 1.79 4.51 -1.51; Mo 1.95 4.32 1.93; Mo 0.60 1.70 -4.80; Mo 3.49 -3.81 0.22; Mo 0.11 0.20 5.20; Mo -3.27 4.22 0.22; Mo -4.39 1.65 -3.19; Mo 4.60 -1.25 -3.19; Mo -3.38 -0.31 -4.74; Mo -4.48 -3.36 -1.72; Mo 2.60 -2.29 -4.81; Mo -2.89 -0.79 5.15; Mo -3.84 -2.79 3.61; Mo 3.59 0.71 -4.74; Mo 1.11 -2.79 5.19; Mo -2.39 2.70 -4.81; Mo -4.87 0.20 3.60; Mo 3.11 -3.81 3.62; Mo 3.11 1.19 5.15; Mo -0.89 3.18 5.20; Mo -2.89 4.20 3.61; Mo 4.69 3.76 -1.73; Mo 4.06 3.19 3.60; Mo 0.11 5.18 3.61; Mo 3.58 -4.28 -3.23; Mo -1.39 -4.27 -4.74; Mo -1.39 0.71 -6.36; Mo 1.61 -0.30 -6.36; Mo -3.36 4.68 -3.22; Mo -1.87 -3.79 5.15; Mo -3.87 2.19 5.19; Mo 4.10 -1.80 5.20; Mo 2.09 4.19 5.15; Mo -0.89 -1.79 6.74; Mo -1.88 1.19 6.76; Mo 2.10 -0.80 6.76; Mo -4.87 -4.78 2.13; Mo -2.39 -2.29 -6.35; Mo 0.61 -3.29 -6.34; Mo 1.11 2.19 6.75; Mo -4.38 -3.29 -4.80; Mo 1.60 -5.29 -4.74; Mo -0.39 3.69 -6.35; Mo 2.60 2.69 -6.35; Mo 4.60 3.69 -4.79; Mo -4.37 1.69 -6.34; Mo 4.59 -1.29 -6.35; Mo -0.39 -1.29 -7.91; Mo 0.61 1.69 -7.95; Mo -3.87 -2.79 6.75; Mo -4.87 0.20 6.75; Mo 3.10 -3.79 6.76; Mo 0.12 0.19 8.36; Mo -2.88 4.19 6.75; Mo 3.59 -4.28 -6.36; Mo 0.11 5.18 6.75; Mo 4.09 3.19 6.75; Mo -3.38 -0.30 -7.90; Mo 2.60 -2.28 -7.95; Mo 3.60 0.70 -7.90; Mo -2.39 2.70 -7.95; Mo -4.87 5.18 5.20; Mo -2.88 -0.80 8.30; Mo 1.11 -2.79 8.31; Mo -3.38 -5.28 -6.35; Mo 3.10 1.20 8.31; Mo -0.89 3.19 8.36; Mo -1.38 -4.28 -7.91; Mo -1.88 -3.78 8.31; Mo -3.87 2.19 8.31; Mo 4.09 -1.79 8.35; Mo 2.11 4.18 8.30; Mo 1.60 -0.30 -9.49; Mo -1.38 0.74 -9.50; Mo 1.60 -5.28 -7.90; Mo -4.37 -3.29 -7.95; Mo 4.59 3.69 -7.91; Mo -2.40 -2.28 -9.48; Mo 0.63 -3.29 -9.48; Mo -0.89 -1.78 9.88; Mo -1.84 1.20 9.91; Mo 2.11 -0.80 9.89; Mo -0.40 3.65 -9.50; Mo 2.58 2.70 -9.48; Mo 1.07 2.18 9.90; Mo 4.59 -1.33 -9.50; Mo -4.86 5.18 8.36; Mo -3.91 -2.80 9.90; Mo 3.60 -4.24 -9.50; Mo -4.87 0.18 9.89; Mo 3.14 -3.78 9.91; Mo -0.49 -1.36 -10.97; Mo -2.88 4.18 9.89; Mo 5.61 1.69 -9.48; Mo 0.12 5.16 9.89; Mo 4.10 3.21 9.88; Mo 0.76 1.55 -11.17; Mo -3.38 -5.28 -9.49; Mo -3.38 -0.29 -10.95; Mo 0.27 0.05 11.57; Mo 3.70 0.77 -10.97; Mo 2.45 -2.13 -11.17; Mo -2.87 -0.80 11.35; Mo 1.05 -2.90 11.38; Mo -2.53 2.85 -11.17; Mo -1.28 -4.21 -10.97; Mo 3.17 1.30 11.38; Mo -1.03 3.34 11.57; Mo -1.81 -3.68 11.38; Mo -3.94 2.09 11.38; Mo 1.60 -5.28 -10.95; Mo 2.11 4.18 11.35; Mo 3.95 -1.64 11.57; Mo 4.49 3.63 -10.97; Mo -1.45 0.95 -12.51; Mo -0.33 3.44 -12.51; Mo 5.74 -3.44 -11.17; Mo -1.63 1.13 12.91; Mo 0.86 2.25 12.91; Mo -2.46 -1.87 -12.90; Mo 4.65 -1.54 -12.51; Mo 0.68 -3.70 -12.90; Mo -4.72 5.03 11.57; Mo 2.52 3.12 -12.90; Mo 3.53 -4.03 -12.51; Mo -4.12 -2.73 12.91; Mo 3.35 -3.85 12.91; Mo 5.66 1.28 -12.90"}, "run_times": ["relaxations with the learned potential PET-MAD, which propose the guest's sites, 3 runs (128 to 164 atoms): 63 to 506 s each on 16 vCPUs (AMD EPYC).", "r²SCAN relaxation, 3 runs (128 to 129 atoms): 151 to 227 s each on 8 vCPUs (AMD EPYC).", "r²SCAN single point, with a search for lower electronic states, in the DFT code, 3 runs (128 to 164 atoms): 35 to 88 s each on one H200.", "PBEsol stresses of the perfect crystal, for its lattice, in the DFT code (1 atoms): 5 s on 16 vCPUs (AMD EPYC).", "PBEsol single point, with a search for lower electronic states, in the DFT code, 4 runs (129 to 165 atoms): 26 to 47 s each on one H200.", "PBEsol single point, with a search for lower electronic states, in the DFT code (128 atoms): 269 s on 16 vCPUs (AMD EPYC).", "RPBE stresses of the perfect crystal, for its lattice, in the DFT code (1 atoms): 4 s on 16 vCPUs (AMD EPYC).", "RPBE single point, with a search for lower electronic states, in the DFT code, 4 runs (129 to 165 atoms): 21 to 47 s each on one H200.", "RPBE single point, with a search for lower electronic states, in the DFT code (128 atoms): 164 s on 16 vCPUs (AMD EPYC).", "r²SCAN relaxation, 28 runs (163 to 165 atoms): 443 to 3,800 s each on 16 vCPUs (AMD EPYC, AMD EPYC 9755, AMD EPYC 9R45, Intel Xeon, Intel Xeon 6975P-C).", "r²SCAN relaxation, 4 runs (164 to 165 atoms): 14 to 42 s each on one H200.", "r²SCAN single point, with a search for lower electronic states, in the DFT code, 7 runs (164 to 165 atoms): 1,244 to 2,192 s each on 16 vCPUs (AMD EPYC, Intel Xeon).", "r²SCAN single point, with a search for lower electronic states, in the DFT code, 2 runs (165 atoms): 2,646 to 2,732 s each on 32 vCPUs (AMD EPYC 9755).", "PBEsol single point, with a search for lower electronic states, in the DFT code, 2 runs (165 atoms): 51 to 56 s each on one H100.", "RPBE single point, with a search for lower electronic states, in the DFT code, 2 runs (165 atoms): 53 to 55 s each on one H100."]}